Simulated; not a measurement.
{"formula": "Cs2Tl2PtO6", "space_group": "C2/m", "property": "Bader charges", "method": {"name": "r²SCAN, with Bader's analysis of the density", "program": "our DFT code", "known_error": "In our tests on over 100 crystals, our DFT code's and VASP's mean charges of an element differed by 0.01 e in the median, and by about 0.3 e at most, in perchlorates, where our DFT code's match a calculation with all the electrons."}, "notes": ["A Bader charge is not an oxidation state: in a salt it's usually smaller, and in an alloy it also counts how the atoms share the space.", "Our own script averages the atoms' charges, and gives any maximum of the density on a bond between two like atoms of a non-metal or metalloid to those atoms.", "The values leave out spin–orbit coupling.", "The remaining notes are on the crystal's structure and ground state.", "In our tests on compounds of Rh, Ir, Pd, Pt or Au with oxygen or a halogen, the gap in r²SCAN was typically 30 to 50% narrower than HSE06's, which may itself be too wide."], "structure": {"cell": {"a": 5.912, "b": 10.099, "c": 7.042, "beta": 106.56}, "sites": [["Cs", "4g", 0, 0.1684, 0], ["Tl", "4h", 0, 0.3346, 0.5], ["Pt", "2c", 0, 0, 0.5], ["O", "4i", 0.2388, 0, 0.3438], ["O", "8j", 0.2006, 0.1474, 0.6576]], "relaxed_in": "r²SCAN", "starting_structure": "a guess, made by putting other elements into another crystal's structure, and relaxing or resizing it with learned potentials"}, "values": {"mean_charges_e": {"Cs": 0.85, "Tl": 1.44, "Pt": 1.63, "O": -1.04}, "mean_basin_volumes_Å3": {"Cs": 31.1, "Tl": 17.6, "Pt": 12.8, "O": 14.1}}, "ground_state": {"method": "r²SCAN", "program": "our DFT code", "energy_above_hull_meV_per_atom": 0, "magnetic_order": "none"}, "notes_on_the_results": {"notes": ["The basins leave out 3% of the cell, where the density is under 0.001 electrons per bohr³."]}, "run_times": {"this_property": ["Our DFT code, r²SCAN single point with Bader charges (11 atoms, 192 k-points): 32 s on 4 vCPUs (Intel Xeon)."]}}